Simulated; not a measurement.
{"series": "Adsorption of CH4 on H-ended (100) faces, beyond DFT", "what_changes": "the semiconductor", "about": "These values are gathered from the members' own records, and the series may have further members that aren't given here. A pair of members is compared in the methods that have both. The methods disagree on it if two put it in opposite orders, each by more than any stated margin, and it's otherwise too close to tell if one is within that margin. Signs are counted likewise. A percentage is null where the mean size is within the margin. Agreement between methods doesn't show that they're right.", "quantities": [{"quantity": "adsorption energy, in eV", "methods_and_checks": ["Plane-wave PAW DFT, with one adsorbate in a periodic slab's cell. A learned potential proposed the poses, r²SCAN+rVV10 relaxed the best, and the other functionals took its lowest structure, which they relaxed again on metals and left as it was elsewhere, so another form may be lower in them. Each value is for the lowest structure found in which the adsorbate stays whole, counted from the clean slab and the free adsorbate, and is negative for binding. A member that reacted in every start, or in effect in its lowest structure, is missing. Reactions weren't searched for and no barrier was calculated, so a member with no remark on a lower product may be only metastable too. Members can also differ in their cell, as each one's coverage shows, and unlike surfaces in their slab's thickness and in how fully they're ended. The methods beyond DFT are single points on r²SCAN+rVV10's structures. The RPA takes the whole slab and PBEsol's orbitals, and rSE adds renormalised single excitations. A CCSD(T)-corrected value is RPA+rSE's on the slab, or failing that r²SCAN+rVV10's, plus CCSD(T)'s difference from it on a capped cluster."], "members": [{"member": "Si(100)-(2×1), with one H on each dimer atom", "note": "0.8 per nm²; no bond to the surface; in r²SCAN+rVV10 its class is unchecked against measurements; in CCSD(T) its class is unchecked against measurements", "CCSD(T)-corrected": -0.12, "RPA+rSE": -0.12, "RPA": -0.09, "r²SCAN+rVV10": -0.12, "rev-vdW-DF2": -0.12, "RPBE-D3": -0.13, "HSE06-D3": -0.16, "ωB97M-V": -0.16}, {"member": "Si₀.₅Ge₀.₅(100)-(2×1), with one H on each dimer atom", "note": "0.8 per nm²; no bond to the surface; in r²SCAN+rVV10 its class is unchecked against measurements; in RPA+rSE its class is unchecked against measurements", "RPA+rSE": -0.14, "RPA": -0.11, "r²SCAN+rVV10": -0.13, "rev-vdW-DF2": -0.13, "RPBE-D3": -0.14, "HSE06-D3": -0.18, "ωB97M-V": -0.17}], "agreement": {"margin": 0.05, "all methods": {"on_each_member's_sign": {"agree": 2, "disagree": 0}, "on_each_pair's_order": {"agree": 0, "disagree": 0, "too_close_to_tell": 1}}, "RPA against RPA+rSE": {"on_each_member's_sign": {"agree": 2, "disagree": 0}, "on_each_pair's_order": {"agree": 0, "disagree": 0, "too_close_to_tell": 1}, "mean_difference": 0.03, "mean_absolute_difference_as_percent_of_the_mean_size": 23.1, "mean_absolute_difference_in_changes_between_members_as_percent_of_their_mean_size": null}, "r²SCAN+rVV10 against RPA+rSE": {"on_each_member's_sign": {"agree": 2, "disagree": 0}, "on_each_pair's_order": {"agree": 0, "disagree": 0, "too_close_to_tell": 1}, "mean_difference": 0.005, "mean_absolute_difference_as_percent_of_the_mean_size": 3.8, "mean_absolute_difference_in_changes_between_members_as_percent_of_their_mean_size": null}, "rev-vdW-DF2 against RPA+rSE": {"on_each_member's_sign": {"agree": 2, "disagree": 0}, "on_each_pair's_order": {"agree": 0, "disagree": 0, "too_close_to_tell": 1}, "mean_difference": 0.005, "mean_absolute_difference_as_percent_of_the_mean_size": 3.8, "mean_absolute_difference_in_changes_between_members_as_percent_of_their_mean_size": null}, "RPBE-D3 against RPA+rSE": {"on_each_member's_sign": {"agree": 2, "disagree": 0}, "on_each_pair's_order": {"agree": 0, "disagree": 0, "too_close_to_tell": 1}, "mean_difference": -0.005, "mean_absolute_difference_as_percent_of_the_mean_size": 3.8, "mean_absolute_difference_in_changes_between_members_as_percent_of_their_mean_size": null}, "HSE06-D3 against RPA+rSE": {"on_each_member's_sign": {"agree": 2, "disagree": 0}, "on_each_pair's_order": {"agree": 0, "disagree": 0, "too_close_to_tell": 1}, "mean_difference": -0.04, "mean_absolute_difference_as_percent_of_the_mean_size": 30.8, "mean_absolute_difference_in_changes_between_members_as_percent_of_their_mean_size": null}, "ωB97M-V against RPA+rSE": {"on_each_member's_sign": {"agree": 2, "disagree": 0}, "on_each_pair's_order": {"agree": 0, "disagree": 0, "too_close_to_tell": 1}, "mean_difference": -0.035, "mean_absolute_difference_as_percent_of_the_mean_size": 26.9, "mean_absolute_difference_in_changes_between_members_as_percent_of_their_mean_size": null}}}]}